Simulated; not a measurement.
{"material": "MgAlSi", "structure_type": "space group Pnma", "space_group": "Pnma (62)", "method": "Plane-wave PAW DFT, on a perfect, fully ordered crystal. r²SCAN, PBEsol and RPBE each relaxed it at 0 K within its space group, and searched its primitive cell for a lower electronic or magnetic state. Each keeps its own lattice. The main method is r²SCAN, whose lattice and moments any further method takes, with no such search. Spin–orbit coupling is left out unless it's named. The values are thermal means at 295 K over the interpolated bands' Fermi surface, of both spins. ρλ is the resistivity times the mean free path if every state has the same path, and at equal specularity and reflection a lower one usually means that walls and grain boundaries cost less. Its mean is that of the mean conductivity. The ballistic conductance is per area of the named plane. Sheets are counted in the double-zone scheme where the space group sticks bands together. A separate HSE06 run did search for a lower state, and the doubts give its result. These values have no lab check of their own.", "conventional_cell_by_method": {"r²SCAN": {"a_A": 6.5643, "b_A": 3.9993, "c_A": 8.0125}, "PBEsol": {"a_A": 6.5401, "b_A": 4.0167, "c_A": 8.0071}, "RPBE": {"a_A": 6.6454, "b_A": 4.0716, "c_A": 8.1125}}, "primitive_cell_in_r²SCAN": {"vectors_A": [[6.5643, 0.0, 0.0], [0.0, 3.9993, 0.0], [0.0, 0.0, 8.0125]], "fractional_sites": [["Mg", 0.0375, 0.25, 0.1739], ["Mg", 0.4625, 0.75, 0.6739], ["Mg", 0.9625, 0.75, 0.8261], ["Mg", 0.5375, 0.25, 0.3261], ["Al", 0.1395, 0.25, 0.5678], ["Al", 0.3605, 0.75, 0.0678], ["Al", 0.8605, 0.75, 0.4322], ["Al", 0.6395, 0.25, 0.9322], ["Si", 0.2588, 0.25, 0.8787], ["Si", 0.2412, 0.75, 0.3787], ["Si", 0.7412, 0.75, 0.1213], ["Si", 0.7588, 0.25, 0.6213]]}, "by_method": {"r²SCAN": {"rho_lambda_1e-16_ohm_m2": {"along a": 38.3, "along b": 10.1, "along c": 12.9, "mean": 14.8}, "ballistic_conductance_1e15_S_m2": {"(001)": 0.567, "(100)": 0.276, "(010)": 0.658, "(110)": 0.58, "(101)": 0.41, "(011)": 0.622, "(111)": 0.565, "mean over all planes": 0.507}, "area_of_both_spins_per_A2": 20.7, "mean_speed_1e5_m_s": 9.86, "states_per_eV_and_atom": 0.25}, "PBEsol": {"rho_lambda_1e-16_ohm_m2": {"along a": 31.4, "along b": 9.5, "along c": 12.3, "mean": 13.7}, "ballistic_conductance_1e15_S_m2": {"(001)": 0.597, "(100)": 0.32, "(010)": 0.697, "(110)": 0.619, "(101)": 0.449, "(011)": 0.664, "(111)": 0.606, "mean over all planes": 0.547}, "area_of_both_spins_per_A2": 22.3, "mean_speed_1e5_m_s": 9.35, "states_per_eV_and_atom": 0.286}, "RPBE": {"rho_lambda_1e-16_ohm_m2": {"along a": 32.1, "along b": 9.86, "along c": 12.6, "mean": 14.2}, "ballistic_conductance_1e15_S_m2": {"(001)": 0.58, "(100)": 0.311, "(010)": 0.672, "(110)": 0.599, "(101)": 0.436, "(011)": 0.641, "(111)": 0.586, "mean over all planes": 0.53}, "area_of_both_spins_per_A2": 21.6, "mean_speed_1e5_m_s": 9.19, "states_per_eV_and_atom": 0.293}, "r²SCAN with spin–orbit coupling": {"rho_lambda_1e-16_ohm_m2": {"along a": 38.5, "along b": 10.1, "along c": 13.0, "mean": 14.8}, "ballistic_conductance_1e15_S_m2": {"(001)": 0.566, "(100)": 0.274, "(010)": 0.658, "(110)": 0.58, "(101)": 0.409, "(011)": 0.622, "(111)": 0.565, "mean over all planes": 0.506}, "area_of_both_spins_per_A2": 20.6, "mean_speed_1e5_m_s": 9.85, "states_per_eV_and_atom": 0.25}, "LAK": {"rho_lambda_1e-16_ohm_m2": {"along a": 42.3, "along b": 10.2, "along c": 13.4, "mean": 15.2}, "ballistic_conductance_1e15_S_m2": {"(001)": 0.552, "(100)": 0.257, "(010)": 0.648, "(110)": 0.569, "(101)": 0.394, "(011)": 0.611, "(111)": 0.553, "mean over all planes": 0.492}, "area_of_both_spins_per_A2": 20.1, "mean_speed_1e5_m_s": 10.0, "states_per_eV_and_atom": 0.237}, "TASK": {"rho_lambda_1e-16_ohm_m2": {"along a": 47.5, "along b": 10.5, "along c": 13.5, "mean": 15.8}, "ballistic_conductance_1e15_S_m2": {"(001)": 0.54, "(100)": 0.24, "(010)": 0.632, "(110)": 0.551, "(101)": 0.381, "(011)": 0.591, "(111)": 0.532, "mean over all planes": 0.476}, "area_of_both_spins_per_A2": 19.4, "mean_speed_1e5_m_s": 10.3, "states_per_eV_and_atom": 0.221}, "HSE06": {"rho_lambda_1e-16_ohm_m2": {"along a": 37.8, "along b": 10.2, "along c": 12.8, "mean": 14.8}, "ballistic_conductance_1e15_S_m2": {"(001)": 0.57, "(100)": 0.277, "(010)": 0.651, "(110)": 0.576, "(101)": 0.413, "(011)": 0.618, "(111)": 0.562, "mean over all planes": 0.506}, "area_of_both_spins_per_A2": 20.6, "mean_speed_1e5_m_s": 10.7, "states_per_eV_and_atom": 0.228}}, "mean_rho_lambda": {"range_across_methods_as_percent_of_their_mean": 14.0, "over_copper's_in_the_same_functional": {"r²SCAN": 2.25, "PBEsol": 2.1, "RPBE": 2.05, "r²SCAN with spin–orbit coupling": 2.25, "LAK": 2.31, "TASK": 2.4, "HSE06": 2.25}}, "sheets_in_r²SCAN_at_0_K_with_at_least_1_percent_of_the_area": [{"copies": 1, "form": "open", "percent_of_the_area": 51.0, "mean_speed_1e5_m_s": 10.2}, {"copies": 1, "form": "open", "percent_of_the_area": 41.0, "mean_speed_1e5_m_s": 10.0}, {"copies": 2, "form": "closed, around holes", "percent_of_the_area": 4.3, "mean_speed_1e5_m_s": 7.68}, {"copies": 2, "form": "closed, around electrons", "percent_of_the_area": 1.5, "mean_speed_1e5_m_s": 5.72}, {"copies": 4, "form": "closed, around electrons", "percent_of_the_area": 2.3, "mean_speed_1e5_m_s": 7.04}], "percent_of_the_projected_states_within_0.1_eV_of_the_Fermi_level_in_r²SCAN": {"Mg s": 14, "Mg p": 7, "Mg d": 1, "Al s": 15, "Al p": 28, "Al d": 3, "Si s": 9, "Si p": 19, "Si d": 3}, "notes_on_the_results": {"doubts": ["In HSE06 the program warned of a possible lower state, with a gap or unpaired spins, though true metals can get that warning too. A search of the primitive cell found none."]}, "run_times": ["r²SCAN relaxation of the crystal, with a search for lower electronic states, in the DFT code (12 atoms): 87 s on 32 vCPUs (AMD EPYC).", "PBEsol relaxation of the crystal, with a search for lower electronic states, in the DFT code (12 atoms): 120 s on 32 vCPUs (AMD EPYC 9755).", "RPBE relaxation of the crystal, with a search for lower electronic states, in the DFT code (12 atoms): 130 s on 32 vCPUs (AMD EPYC 9755).", "r²SCAN Fermi surface, in the DFT code (12 atoms): 39 s on 16 vCPUs (Intel Xeon 6975P-C).", "PBEsol Fermi surface, in the DFT code (12 atoms): 18 s on 16 vCPUs (Intel Xeon 6975P-C).", "RPBE Fermi surface, in the DFT code (12 atoms): 22 s on 16 vCPUs (Intel Xeon Platinum 8488C).", "r²SCAN with spin–orbit coupling Fermi surface, in the DFT code (12 atoms): 109 s on 16 vCPUs (Intel Xeon Platinum 8488C).", "LAK Fermi surface, in the DFT code (12 atoms): 32 s on 16 vCPUs (Intel Xeon 6975P-C).", "TASK Fermi surface, in the DFT code (12 atoms): 47 s on 16 vCPUs (AMD EPYC 9755).", "HSE06 Fermi surface, in the DFT code (12 atoms): 68 s on 16 vCPUs (AMD EPYC 9755).", "HSE06 Fermi surface after a search for lower electronic states, in the DFT code (12 atoms): 178 s on 16 vCPUs (AMD EPYC 9755)."]}